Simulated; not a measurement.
{"material": "P4₂/mnm PbO₂(101) on R-3m RbLuS₂(10-11)", "family": "junctions of semiconductors and insulators", "design": {"substrate": "RbLuS2", "film": "PbO2", "fit": 1}, "method": "Our DFT code. r²SCAN+rVV10 with PAW at 480 eV and a dipole correction, on two stoichiometric slabs that meet at one interface, in vacuum. A metal's slab is about 12 Å thick, and another's about 18 to 22 Å, or less in the densest crystals. The learned potential PET-MAD, with D3, thins the strained film, relaxes each slab's far face, and searches the placings of a few stored endings. It moves a magnetic metal, and some other magnets, only as a whole, and those thin as a usual metal does. For up to three pairs of endings, DFT then relaxes up to 6 Å on each side of the interface, with the rest of the film rigid, and the same atoms of each slab alone. The values are those of the pair with the highest work of separation less the cost of its two cuts, which is the potential's less what the bare slabs gain in DFT. Band edges are the unstrained bulk crystals' in HSE06, plus spin–orbit shifts from r²SCAN in VASP where an element is as heavy as Cu (in a magnet, only with Se, Br, Te or I). They are lined up by the atoms' potentials in each slab's middle, and followed to the interface along any field there. Where a metal's carriers enter r²SCAN's own bands, they are read just behind the relaxed atoms. The crystals were relaxed once beforehand in VASP's r²SCAN+rVV10, and PET-MAD ranked their faces.", "check_against_measurements": {"summary": "The valence offsets were compared with published measurements on 103 pairs, whatever face was measured, and the conduction offsets on 40, many of them derived from measured gaps. They were 0.91 and 0.93 eV off (root mean square). Half of the valence offsets were within 0.38 eV, but 19 missed by over 1 eV, and the worst by 3.9 eV. Sorted afterwards, those with a face that is said to be made neutral by a partly filled plane, or with a warning of a field, did no better than predicting no change, and those with a gap of over 6 eV were about 1.2 eV off. The work and the dipole are unchecked. About a fifth of the library was added after this comparison: most of its magnets, ordered alloys and semimetals, every crystal of over 24 atoms, and those with Pr, Nd or a noble gas.", "properties": {"valence offset": {"bar": "missed, with a mean error in a change of 0.92 eV, against a bar of 0.35 and 1.76 for predicting no change", "least_change_taken_as_resolved": "0.95 eV"}, "conduction offset": {"bar": "missed, with a mean error in a change of 0.70 eV, against a bar of 0.35 and 1.42 for predicting no change", "least_change_taken_as_resolved": "0.95 eV"}}}, "known_limit": "Where our DFT code holds a lanthanide's 4f shell in the core, it uses pslibrary's PAW files with an added f projector. That projector was set by agreement with VASP, so a repeat in VASP isn't wholly independent.", "no_result": "PbO₂ has no gap in HSE06 with spin–orbit coupling.", "run_times": ["r²SCAN+rVV10 potentials and edges of a bulk crystal in our DFT code (4 atoms): 9 s on 16 vCPUs (AMD EPYC).", "HSE06 band edges of a bulk crystal in our DFT code (4 atoms): 22 s on 16 vCPUs (AMD EPYC).", "r²SCAN+rVV10 potentials and edges of a bulk crystal in our DFT code (6 atoms): 19 s on 16 vCPUs (Intel Xeon).", "HSE06 band edges of a bulk crystal in our DFT code (6 atoms): 9 s on 16 vCPUs (AMD EPYC).", "structure search with the learned potential PET-MAD and D3 (144 atoms): 435 s on 16 vCPUs (AMD EPYC)."]}